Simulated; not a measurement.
{"series": "Selective deposition: Hf(NMe₂)₄ [tetrakis(dimethylamido)hafnium] on a layer of PhCOOH [benzoic acid] on each surface", "what_changes": "the surface", "about": "These values are gathered from the members' own records, and the series may have further members that aren't given here. A pair of members is compared in the methods that have both. The methods disagree on it if two put it in opposite orders, each by more than any stated margin, and it's otherwise too close to tell if one is within that margin. Signs are counted likewise. A percentage is null where the mean size is within the margin. Agreement between methods doesn't show that they're right.", "quantities": [{"quantity": "the whole precursor's adsorption energy on the full layer, in eV", "methods_and_checks": ["Plane-wave PAW DFT on slabs in the DFT code. Learned potentials proposed the structures, r²SCAN+rVV10 converged them, and any other method is a single point on those. Energies have no zero-point terms. Each member has the fastest of its searched reactions, by transition-state theory at 250 °C and 10 Pa, so the sort can change along the series. A product can fall back until its by-product leaves, or until a further step uses it up, which is assumed to take a second. An H atom that splits off an arriving molecule on a metal is assumed not to return. The layer is one packing in a small periodic cell, on an ideal slab, and a missing molecule repeats in every cell. A real layer has a range of gaps, and boundaries and dirt, and can spread aside to make room. A co-reactant can also change it, as by hydrolysing a silane's remaining ligands. So these numbers don't say whether a real film grows. No barrier in a layer has been checked against a measurement. Forty cases on layers were searched again, from another seed and with twice the effort. In r²SCAN+rVV10, 76 bound states moved by 0.06 eV on average (5% of the binding), and three were lower by 0.2 to 0.9 eV. 126 reactions' tops moved by 0.15 eV (13% of their mean distance from the gas's level): 12 were lower by 0.2 to 1.3 eV, and 14 higher by 0.2 to 1.0. So the fastest rate at 250 °C moved over a hundredfold on 17 of 75 faces. Both searches share their potentials and their rules for sites, and can miss the same path. These are calculated steps on ideal slabs, and no forecast of whether or where a film grows, even where the methods agree. A rule that we built on such steps called 22 of 50 published cases of selective deposition rightly (44%), where always saying “no selectivity” gets 25."], "members": [{"member": "amorphous Si₃N₄ with 4.3 NH₂ and 4.3 NH per nm²", "r²SCAN+rVV10": -0.76, "rev-vdW-DF2": -0.67, "optB88-vdW": -1.0, "HSE06-D3(BJ)": -0.8}, {"member": "bare W(110)", "r²SCAN+rVV10": -0.91, "rev-vdW-DF2": -0.76, "optB88-vdW": -1.06}]}, {"quantity": "the energy of the fastest reaction's top on the full layer, from the reactants, in eV", "methods_and_checks": ["Plane-wave PAW DFT on slabs in the DFT code. Learned potentials proposed the structures, r²SCAN+rVV10 converged them, and any other method is a single point on those. Energies have no zero-point terms. Each member has the fastest of its searched reactions, by transition-state theory at 250 °C and 10 Pa, so the sort can change along the series. A product can fall back until its by-product leaves, or until a further step uses it up, which is assumed to take a second. An H atom that splits off an arriving molecule on a metal is assumed not to return. The layer is one packing in a small periodic cell, on an ideal slab, and a missing molecule repeats in every cell. A real layer has a range of gaps, and boundaries and dirt, and can spread aside to make room. A co-reactant can also change it, as by hydrolysing a silane's remaining ligands. So these numbers don't say whether a real film grows. No barrier in a layer has been checked against a measurement. Forty cases on layers were searched again, from another seed and with twice the effort. In r²SCAN+rVV10, 76 bound states moved by 0.06 eV on average (5% of the binding), and three were lower by 0.2 to 0.9 eV. 126 reactions' tops moved by 0.15 eV (13% of their mean distance from the gas's level): 12 were lower by 0.2 to 1.3 eV, and 14 higher by 0.2 to 1.0. So the fastest rate at 250 °C moved over a hundredfold on 17 of 75 faces. Both searches share their potentials and their rules for sites, and can miss the same path. These are calculated steps on ideal slabs, and no forecast of whether or where a film grows, even where the methods agree. A rule that we built on such steps called 22 of 50 published cases of selective deposition rightly (44%), where always saying “no selectivity” gets 25."], "members": [{"member": "amorphous Si₃N₄ with 4.3 NH₂ and 4.3 NH per nm²", "note": "N–H* + Hf(NMe₂)₄ → N–Hf(NMe₂)₃* + HNMe₂. Its top is a constrained structure, and no saddle.", "r²SCAN+rVV10": 7.22, "rev-vdW-DF2": 7.68, "optB88-vdW": 7.39, "HSE06-D3(BJ)": 7.76}, {"member": "bare W(110)", "note": "Hf(NMe₂)₄ → C₈H₂₃HfN₄* + H*, by C–H scission.", "r²SCAN+rVV10": -0.02, "rev-vdW-DF2": 0.13, "optB88-vdW": -0.2}]}, {"quantity": "the whole precursor's adsorption energy on the layer with one molecule missing, in eV", "methods_and_checks": ["Plane-wave PAW DFT on slabs in the DFT code. Learned potentials proposed the structures, r²SCAN+rVV10 converged them, and any other method is a single point on those. Energies have no zero-point terms. Each member has the fastest of its searched reactions, by transition-state theory at 250 °C and 10 Pa, so the sort can change along the series. A product can fall back until its by-product leaves, or until a further step uses it up, which is assumed to take a second. An H atom that splits off an arriving molecule on a metal is assumed not to return. The layer is one packing in a small periodic cell, on an ideal slab, and a missing molecule repeats in every cell. A real layer has a range of gaps, and boundaries and dirt, and can spread aside to make room. A co-reactant can also change it, as by hydrolysing a silane's remaining ligands. So these numbers don't say whether a real film grows. No barrier in a layer has been checked against a measurement. Forty cases on layers were searched again, from another seed and with twice the effort. In r²SCAN+rVV10, 76 bound states moved by 0.06 eV on average (5% of the binding), and three were lower by 0.2 to 0.9 eV. 126 reactions' tops moved by 0.15 eV (13% of their mean distance from the gas's level): 12 were lower by 0.2 to 1.3 eV, and 14 higher by 0.2 to 1.0. So the fastest rate at 250 °C moved over a hundredfold on 17 of 75 faces. Both searches share their potentials and their rules for sites, and can miss the same path. These are calculated steps on ideal slabs, and no forecast of whether or where a film grows, even where the methods agree. A rule that we built on such steps called 22 of 50 published cases of selective deposition rightly (44%), where always saying “no selectivity” gets 25."], "members": [{"member": "amorphous Si₃N₄ with 4.3 NH₂ and 4.3 NH per nm²", "r²SCAN+rVV10": -0.72, "rev-vdW-DF2": -0.66, "optB88-vdW": -1.0, "HSE06-D3(BJ)": -0.83, "ωB97M-V": -0.82}, {"member": "bare W(110)", "r²SCAN+rVV10": -2.3, "rev-vdW-DF2": -1.66, "optB88-vdW": -1.68}]}, {"quantity": "the energy of the fastest reaction's top on the layer with one molecule missing, from the reactants, in eV", "methods_and_checks": ["Plane-wave PAW DFT on slabs in the DFT code. Learned potentials proposed the structures, r²SCAN+rVV10 converged them, and any other method is a single point on those. Energies have no zero-point terms. Each member has the fastest of its searched reactions, by transition-state theory at 250 °C and 10 Pa, so the sort can change along the series. A product can fall back until its by-product leaves, or until a further step uses it up, which is assumed to take a second. An H atom that splits off an arriving molecule on a metal is assumed not to return. The layer is one packing in a small periodic cell, on an ideal slab, and a missing molecule repeats in every cell. A real layer has a range of gaps, and boundaries and dirt, and can spread aside to make room. A co-reactant can also change it, as by hydrolysing a silane's remaining ligands. So these numbers don't say whether a real film grows. No barrier in a layer has been checked against a measurement. Forty cases on layers were searched again, from another seed and with twice the effort. In r²SCAN+rVV10, 76 bound states moved by 0.06 eV on average (5% of the binding), and three were lower by 0.2 to 0.9 eV. 126 reactions' tops moved by 0.15 eV (13% of their mean distance from the gas's level): 12 were lower by 0.2 to 1.3 eV, and 14 higher by 0.2 to 1.0. So the fastest rate at 250 °C moved over a hundredfold on 17 of 75 faces. Both searches share their potentials and their rules for sites, and can miss the same path. These are calculated steps on ideal slabs, and no forecast of whether or where a film grows, even where the methods agree. A rule that we built on such steps called 22 of 50 published cases of selective deposition rightly (44%), where always saying “no selectivity” gets 25."], "members": [{"member": "amorphous Si₃N₄ with 4.3 NH₂ and 4.3 NH per nm²", "note": "N–H* + Hf(NMe₂)₄ → N–Hf(NMe₂)₃* + HNMe₂.", "r²SCAN+rVV10": 2.89, "rev-vdW-DF2": 3.38, "optB88-vdW": 2.92, "HSE06-D3(BJ)": 3.22, "ωB97M-V": 2.6}, {"member": "bare W(110)", "note": "Hf(NMe₂)₄ → C₈H₂₃HfN₄* + H*, by C–H scission.", "r²SCAN+rVV10": -1.98, "rev-vdW-DF2": -1.38, "optB88-vdW": -1.34}]}]}